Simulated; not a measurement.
{"material": "Pmmn Cu₃Sn(021) on Pm-3m Na₃OCl(100)", "family": "metals on semiconductors and insulators", "design": {"substrate": "Na3OCl", "film": "Cu3Sn", "fit": 1}, "method": "One abrupt interface between two stoichiometric slabs in vacuum, at 0 K, with the film strained to the substrate. Indices are on the axes of each space group's standard setting. Each crystal was relaxed beforehand in r²SCAN+rVV10 in VASP. The learned potential PET-MAD ranked its faces and endings, and with D3 chose the arrangement, and but for magnetic metals and some other magnets set the film's thinning and inner displacements and each slab's far face, which DFT holds as they are. r²SCAN+rVV10 in our DFT code (PAW, 480 eV, dipole correction) relaxed up to 6 Å on each side of the interface, and the same atoms of each slab alone, for up to three pairs of endings. The values are those of the pair with the highest work of separation less the cost of its two cuts, which is the potential's less what the bare slabs gain in DFT. Band edges are those of the unstrained bulk crystals in HSE06, plus any spin–orbit shift from r²SCAN in VASP, lined up by the atoms' potentials in each slab's middle, and followed to the interface along any field there.", "check_against_measurements": {"summary": "The barriers were compared with published measurements on 249 pairs, whatever face was measured and with a pair's two barriers related by its measured gap, and were 0.45 eV off for electrons and 0.53 for holes (root mean square), with the largest misses on wide gaps. Their differences between two substrates under one metal beat predicting none, though for electrons only narrowly without the gaps of over 5 eV, but those between two metals on one substrate didn't: they were 0.44 eV off against 0.38, though 70% of those measured at 0.2 eV or more had the right sign. The works were compared with those of 62 pairs, mostly from liquid drops on ceramics or glass and then raised by 28% (the median by which the solid metals' calculated surface energies exceed their liquids' measured surface tensions), and were 0.76 J/m² too high on average, most of all on nitrides, SiC and diamond, and their differences were worse than predicting none (1.04 against 0.54 J/m²). The dipole is unchecked. Where two metals' barriers were calculated to differ by 0.65 eV or more, the measured difference was typically a third of that, so a ranking of metals is the calculation's, and may not hold in real contacts. The 25 electron barriers that were calculated at 0.6 eV or less, with 1.5 eV or more for holes, were 0.5 eV too low on average. About a fifth of the library was added after this comparison: most of its magnets, ordered alloys and semimetals, every crystal of over 24 atoms, and those with Pr, Nd or a noble gas. Eleven electron barriers with those metals, seven of them Cr's, were then 0.77 eV off, or 0.43 without Cr on BN, which was 2.2 eV too low. Three more were stopped unfinished.", "properties": {"electron barrier": {"bar": "missed, with an error in a change of substrate of 0.63 eV, against a bar of 0.40 and 1.31 for predicting no change", "least_change_taken_as_resolved": "0.65 eV"}, "hole barrier": {"bar": "missed, with an error in a change of substrate of 0.80 eV, against a bar of 0.40 and 1.71 for predicting no change", "least_change_taken_as_resolved": "0.8 eV"}}, "failed": {"a barrier's change between two metals on one substrate": "an error of 0.44 eV, against a bar of 0.40 and 0.38 for predicting no change", "work of separation": "an error in a change of 1.04 J/m², against a bar of 0.45 and 0.54 for predicting no change"}}, "known_limit": "Against measurements of liquid metals on crystals with a gap, this method's works of separation did worse than predicting no change. They are those of ideal, clean faces, and can be many times the measured ones, above all on diamond, SiC and nitrides.", "warnings": ["Nothing tests how far the two crystals would react in time, or whether this interface could be grown. Other faces, endings or oxygen contents can give very different values."], "substrate": {"formula": "Na3OCl", "space_group": "Pm-3m", "lattice_lengths_A": [4.433, 4.433, 4.433], "face": "(100)", "cells_in_the_ending": 1, "outer_planes_before_relaxing": "Na₂O, NaCl at 2.2 Å", "on_the_relaxed_bare_face": "each element's outermost atom lies at a depth of 0.0 Å for Na, 0.1 Å for O and 2.2 Å for Cl", "hse06_gap_eV": 3.66, "r2scan_rvv10_gap_without_spin_orbit_coupling_eV": 2.75, "spin_orbit_coupling_included": false, "bare_ionisation_energy_eV": 5.37, "bare_electron_affinity_eV": 1.71}, "film": {"formula": "Cu3Sn", "space_group": "Pmmn", "lattice_lengths_A": [4.282, 5.459, 4.757], "face": "(021)", "cells_in_the_ending": 1, "outer_planes_before_relaxing": "Cu₃Sn, Cu₃Sn at 0.9 Å, Cu₃Sn at 2.4 Å", "on_the_relaxed_bare_face": "each element's outermost atom lies at a depth of 0.0 Å for Sn and 0.2 Å for Cu", "note": "The lattice lengths are the unstrained crystal's, and the bare levels the strained film's.", "bare_work_function_eV": 4.56}, "fit": "2 cells of Cu₃Sn(021) on 5 of Na₃OCl(100), with [100] along [010], in 98.2 Å² and 205 atoms; the film is strained by +3.5% and +1.0% in the plane and −2.3% along its normal", "values": {"electron_barrier_eV": 0.42, "hole_barrier_eV": 3.25, "work_of_separation_J_per_m2": 1.08, "shortest_distance_across_A": 1.96, "interface_dipole_eV": 2.44}, "standard_errors": {}, "definitions": {"electron_barrier_eV": "The substrate's conduction edge less the Fermi level.", "hole_barrier_eV": "The Fermi level less the substrate's valence edge.", "work_of_separation_J_per_m2": "The energy to part the interface into two relaxed slabs, with the film still strained.", "shortest_distance_across_A": "The shortest distance between an atom of the substrate and one of the film.", "interface_dipole_eV": "How far joining raises the film's levels against the substrate's, from where a common vacuum level puts them."}, "search": ["the learned potential PET-MAD, with D3's dispersion, relaxed 32 placings of 2 pairs of endings, and has a work of separation of 1.37 J/m² for this one", "Na₃OCl ends, before relaxing and in one cell of its face, in Na₂O, NaCl at 2.2 Å", "Cu₃Sn ends, before relaxing and in one cell of its face, in Cu₃Sn, Cu₃Sn at 0.9 Å, Cu₃Sn at 2.4 Å"], "other_endings": ["in the same DFT with Na₃OCl ending in NaCl, Na₂O at 2.2 Å, which ranks 0.60 J/m² behind: electron barrier 2.41 eV, hole barrier 1.25 eV, dipole +1.26 eV and work of separation 0.47 J/m², with a bare ionisation energy of 4.55 eV for Na₃OCl and Cu–Cl nearest across (its joined cell's furthest atom, of Cl, moved 0.44 Å)"], "bonding": "shortest distance across 1.96 Å (Cu–O, the film's atom first); contacts within 1.17 times their covalent radii and 0.7 Å of both atoms' shortest: Cu–O 4.1 per nm² at 1.96–2.12 Å, Sn–O 1.0 per nm² at 2.16 Å, Cu–Na 10.2 per nm² at 2.73–3.39 Å, Sn–Na 3.1 per nm² at 2.93–3.30 Å", "structure": {"cell_A": [[4.433, 0.0, 0.0], [0.0, 22.164, 0.0], [0.0, 0.0, 46.08]], "symbols": "Na Cl Na Na O Na Cl Na Na O Na Cl Na Na O Na Cl Na Na O Na Cl Na Na O Na Cl Na Na O Na Cl Na Na O Na Cl Na Na O Na Cl Na Na O Na Cl Na Na O Na Cl Na Na O Na Cl Na Na O Na Cl Na Na O Na Cl Na Na O Na Cl Na Na O Na Cl Na Na O Na Cl Na Na O Na Cl Na Na O Na Cl Na Na O Na Cl Na Na O Na Cl Na Na O Na Cl Na Na O Na Cl Na Na O Na Cl Na Na O Na Cl Na Na O Cu Cu Sn Cu Cu Sn Cu Cu Cu Cu Sn Cu Cu Sn Cu Cu Cu Cu Sn Cu Cu Sn Cu Cu Cu Cu Sn Cu Cu Sn Cu Cu Cu Cu Sn Cu Cu Sn Cu Cu Cu Cu Sn Cu Cu Sn Cu Cu Cu Cu Sn Cu Cu Sn Cu Cu Cu Cu Sn Cu Cu Sn Cu Cu Cu Cu Sn Cu Cu Sn Cu Cu Cu Cu Sn Cu Cu Sn Cu Cu", "substrate_atoms": 125, "positions_from_the_learned_potential_A": [[2.22, 2.22, 6.96], [4.42, 0.0, 7.07], [4.43, 2.22, 9.16], [2.2, 0.0, 9.16], [2.22, 2.22, 9.14], [2.21, 2.21, 11.36], [4.43, 0.01, 11.37], [0.0, 2.22, 13.57], [2.22, 0.0, 13.57], [2.22, 2.22, 13.57], [2.22, 2.22, 15.79], [0.0, 0.0, 15.79], [0.0, 2.22, 18.01], [2.22, 0.0, 18.01], [2.22, 2.22, 18.01], [2.22, 2.22, 20.22], [0.0, 0.0, 20.22], [0.0, 2.22, 22.44], [2.22, 0.0, 22.44], [2.22, 2.22, 22.44], [2.22, 2.18, 24.63], [4.42, 22.16, 24.74], [4.43, 2.45, 26.87], [2.19, 0.14, 26.92], [2.21, 2.36, 26.83], [2.22, 6.65, 6.96], [4.42, 4.43, 7.07], [4.43, 6.65, 9.16], [2.2, 4.43, 9.16], [2.22, 6.65, 9.14], [2.21, 6.64, 11.36], [4.43, 4.44, 11.37], [0.0, 6.65, 13.57], [2.22, 4.43, 13.57], [2.22, 6.65, 13.57], [2.22, 6.65, 15.79], [0.0, 4.43, 15.79], [0.0, 6.65, 18.01], [2.22, 4.43, 18.01], [2.22, 6.65, 18.01], [2.22, 6.65, 20.22], [0.0, 4.43, 20.22], [0.0, 6.65, 22.44], [2.22, 4.43, 22.44], [2.22, 6.65, 22.44], [2.22, 6.64, 24.64], [4.42, 4.43, 24.58], [0.0, 6.72, 27.14], [2.2, 4.51, 26.56], [2.22, 6.64, 26.86], [2.22, 11.08, 6.96], [4.42, 8.87, 7.07], [4.43, 11.09, 9.16], [2.2, 8.87, 9.16], [2.22, 11.08, 9.14], [2.21, 11.08, 11.36], [4.43, 8.87, 11.37], [0.0, 11.08, 13.57], [2.22, 8.87, 13.57], [2.22, 11.08, 13.57], [2.22, 11.08, 15.79], [0.0, 8.87, 15.79], [0.0, 11.08, 18.01], [2.22, 8.87, 18.01], [2.22, 11.08, 18.01], [2.22, 11.08, 20.22], [0.0, 8.87, 20.22], [0.0, 11.08, 22.44], [2.22, 8.87, 22.44], [2.22, 11.08, 22.44], [2.2, 11.19, 24.65], [0.0, 8.88, 24.67], [0.01, 10.94, 27.09], [2.22, 8.87, 26.5], [2.22, 11.07, 26.89], [2.22, 15.52, 6.96], [4.42, 13.3, 7.07], [4.43, 15.52, 9.16], [2.2, 13.3, 9.16], [2.22, 15.52, 9.14], [2.21, 15.51, 11.36], [4.43, 13.31, 11.37], [0.0, 15.51, 13.57], [2.22, 13.3, 13.57], [2.22, 15.51, 13.57], [2.22, 15.51, 15.79], [0.0, 13.3, 15.79], [0.0, 15.51, 18.01], [2.22, 13.3, 18.01], [2.22, 15.51, 18.01], [2.22, 15.51, 20.22], [0.0, 13.3, 20.22], [0.0, 15.51, 22.44], [2.22, 13.3, 22.44], [2.22, 15.51, 22.44], [2.22, 15.42, 24.66], [4.43, 13.3, 24.6], [0.0, 15.58, 27.08], [2.24, 13.23, 26.81], [2.22, 15.43, 26.87], [2.22, 19.95, 6.96], [4.42, 17.73, 7.07], [4.43, 19.95, 9.16], [2.2, 17.73, 9.16], [2.22, 19.95, 9.14], [2.21, 19.94, 11.36], [4.43, 17.74, 11.37], [0.0, 19.95, 13.57], [2.22, 17.73, 13.57], [2.22, 19.95, 13.57], [2.22, 19.95, 15.79], [0.0, 17.73, 15.79], [0.0, 19.95, 18.01], [2.22, 17.73, 18.01], [2.22, 19.95, 18.01], [2.22, 19.95, 20.22], [0.0, 17.73, 20.22], [0.0, 19.95, 22.44], [2.22, 17.73, 22.44], [2.22, 19.95, 22.44], [2.21, 19.97, 24.64], [4.42, 17.8, 24.78], [4.42, 20.01, 26.86], [2.21, 17.69, 26.81], [2.2, 19.99, 26.84], [0.02, 12.83, 38.85], [0.02, 15.71, 38.77], [0.01, 18.47, 39.12], [0.02, 21.19, 38.8], [2.23, 0.37, 38.29], [2.23, 14.26, 38.62], [2.23, 16.98, 38.32], [2.23, 19.96, 38.31], [0.02, 17.03, 36.73], [0.02, 19.82, 36.66], [0.02, 0.43, 36.64], [0.02, 14.31, 36.68], [2.24, 15.61, 36.08], [2.24, 18.42, 36.05], [2.23, 21.13, 36.0], [2.24, 13.08, 36.01], [0.02, 21.09, 34.46], [0.02, 12.96, 34.44], [0.02, 15.7, 34.43], [0.02, 18.47, 34.45], [2.25, 19.83, 33.81], [2.24, 0.5, 33.81], [2.23, 14.24, 33.73], [2.24, 17.08, 33.74], [0.01, 14.15, 32.13], [0.04, 17.16, 32.14], [0.06, 19.84, 32.14], [0.02, 0.5, 32.17], [2.23, 12.88, 31.27], [2.23, 15.59, 31.42], [2.28, 18.47, 31.72], [2.28, 21.23, 31.64], [4.39, 18.5, 29.78], [4.41, 21.23, 29.86], [0.01, 13.06, 29.61], [4.43, 15.95, 29.93], [2.17, 17.4, 29.56], [2.18, 19.93, 29.0], [2.19, 0.35, 29.65], [2.21, 15.12, 28.82], [0.02, 1.75, 38.85], [0.02, 4.62, 38.77], [0.01, 7.39, 39.12], [0.02, 10.11, 38.8], [2.23, 11.45, 38.29], [2.23, 3.18, 38.62], [2.23, 5.9, 38.32], [2.23, 8.88, 38.31], [0.02, 5.95, 36.73], [0.02, 8.73, 36.66], [0.02, 11.51, 36.64], [0.02, 3.23, 36.68], [2.24, 4.53, 36.08], [2.24, 7.34, 36.05], [2.23, 10.05, 36.0], [2.24, 2.0, 36.01], [0.02, 10.01, 34.46], [0.02, 1.88, 34.44], [0.02, 4.61, 34.43], [0.02, 7.39, 34.45], [2.24, 8.71, 33.73], [2.24, 11.54, 33.73], [2.24, 3.25, 33.72], [2.23, 6.0, 33.7], [0.01, 3.16, 32.17], [0.01, 5.9, 32.16], [0.02, 8.72, 32.09], [0.01, 11.64, 32.14], [2.22, 1.92, 31.55], [2.23, 4.58, 31.07], [2.23, 7.2, 31.56], [2.23, 10.39, 31.37], [0.01, 7.03, 29.98], [0.01, 10.33, 29.98], [4.42, 1.79, 29.83], [0.01, 4.55, 29.5], [2.22, 6.06, 28.87], [2.22, 8.67, 29.41], [2.22, 11.3, 28.95], [2.2, 2.88, 28.81]], "relaxed_positions_A": [[2.22, 2.22, 6.96], [4.42, 0.0, 7.07], [4.43, 2.22, 9.16], [2.2, 0.0, 9.16], [2.22, 2.22, 9.14], [2.21, 2.21, 11.36], [4.43, 0.01, 11.37], [0.0, 2.22, 13.57], [2.22, 0.0, 13.57], [2.22, 2.22, 13.57], [2.22, 2.22, 15.79], [0.0, 0.0, 15.79], [0.0, 2.22, 18.01], [2.22, 0.0, 18.01], [2.22, 2.22, 18.01], [2.22, 2.22, 20.22], [0.0, 0.0, 20.22], [0.0, 2.22, 22.44], [2.22, 0.0, 22.44], [2.22, 2.22, 22.44], [2.22, 2.17, 24.64], [4.43, 22.14, 24.71], [4.42, 2.46, 26.9], [2.2, 0.15, 26.96], [2.21, 2.37, 26.84], [2.22, 6.65, 6.96], [4.42, 4.43, 7.07], [4.43, 6.65, 9.16], [2.2, 4.43, 9.16], [2.22, 6.65, 9.14], [2.21, 6.64, 11.36], [4.43, 4.44, 11.37], [0.0, 6.65, 13.57], [2.22, 4.43, 13.57], [2.22, 6.65, 13.57], [2.22, 6.65, 15.79], [0.0, 4.43, 15.79], [0.0, 6.65, 18.01], [2.22, 4.43, 18.01], [2.22, 6.65, 18.01], [2.22, 6.65, 20.22], [0.0, 4.43, 20.22], [0.0, 6.65, 22.44], [2.22, 4.43, 22.44], [2.22, 6.65, 22.44], [2.22, 6.66, 24.64], [4.43, 4.41, 24.57], [0.0, 6.69, 27.18], [2.21, 4.51, 26.55], [2.22, 6.63, 26.87], [2.22, 11.08, 6.96], [4.42, 8.87, 7.07], [4.43, 11.09, 9.16], [2.2, 8.87, 9.16], [2.22, 11.08, 9.14], [2.21, 11.08, 11.36], [4.43, 8.87, 11.37], [0.0, 11.08, 13.57], [2.22, 8.87, 13.57], [2.22, 11.08, 13.57], [2.22, 11.08, 15.79], [0.0, 8.87, 15.79], [0.0, 11.08, 18.01], [2.22, 8.87, 18.01], [2.22, 11.08, 18.01], [2.22, 11.08, 20.22], [0.0, 8.87, 20.22], [0.0, 11.08, 22.44], [2.22, 8.87, 22.44], [2.22, 11.08, 22.44], [2.22, 11.18, 24.66], [0.0, 8.86, 24.65], [0.01, 10.94, 27.12], [2.22, 8.85, 26.57], [2.22, 11.05, 26.9], [2.22, 15.52, 6.96], [4.42, 13.3, 7.07], [4.43, 15.52, 9.16], [2.2, 13.3, 9.16], [2.22, 15.52, 9.14], [2.21, 15.51, 11.36], [4.43, 13.31, 11.37], [0.0, 15.51, 13.57], [2.22, 13.3, 13.57], [2.22, 15.51, 13.57], [2.22, 15.51, 15.79], [0.0, 13.3, 15.79], [0.0, 15.51, 18.01], [2.22, 13.3, 18.01], [2.22, 15.51, 18.01], [2.22, 15.51, 20.22], [0.0, 13.3, 20.22], [0.0, 15.51, 22.44], [2.22, 13.3, 22.44], [2.22, 15.51, 22.44], [2.22, 15.42, 24.65], [4.43, 13.3, 24.58], [0.0, 15.51, 27.04], [2.23, 13.22, 26.86], [2.22, 15.41, 26.84], [2.22, 19.95, 6.96], [4.42, 17.73, 7.07], [4.43, 19.95, 9.16], [2.2, 17.73, 9.16], [2.22, 19.95, 9.14], [2.21, 19.94, 11.36], [4.43, 17.74, 11.37], [0.0, 19.95, 13.57], [2.22, 17.73, 13.57], [2.22, 19.95, 13.57], [2.22, 19.95, 15.79], [0.0, 17.73, 15.79], [0.0, 19.95, 18.01], [2.22, 17.73, 18.01], [2.22, 19.95, 18.01], [2.22, 19.95, 20.22], [0.0, 17.73, 20.22], [0.0, 19.95, 22.44], [2.22, 17.73, 22.44], [2.22, 19.95, 22.44], [2.21, 19.97, 24.66], [4.43, 17.81, 24.74], [4.41, 19.98, 26.9], [2.22, 17.66, 26.86], [2.2, 20.0, 26.9], [0.02, 12.83, 38.9], [0.02, 15.71, 38.81], [0.02, 18.47, 39.16], [0.02, 21.19, 38.85], [2.24, 0.37, 38.34], [2.24, 14.26, 38.66], [2.24, 16.98, 38.36], [2.24, 19.96, 38.36], [0.02, 17.03, 36.77], [0.02, 19.82, 36.7], [0.02, 0.43, 36.69], [0.02, 14.31, 36.72], [2.24, 15.61, 36.12], [2.24, 18.42, 36.1], [2.24, 21.13, 36.05], [2.24, 13.08, 36.06], [0.02, 21.09, 34.5], [0.02, 12.96, 34.48], [0.02, 15.7, 34.47], [0.03, 18.47, 34.49], [2.26, 19.82, 33.86], [2.24, 0.5, 33.85], [2.24, 14.26, 33.79], [2.25, 17.06, 33.77], [0.02, 14.17, 32.15], [0.06, 17.15, 32.15], [0.08, 19.84, 32.17], [0.04, 0.5, 32.22], [2.23, 12.89, 31.33], [2.23, 15.58, 31.42], [2.3, 18.47, 31.78], [2.3, 21.23, 31.68], [4.37, 18.52, 29.8], [4.39, 21.26, 29.85], [0.02, 13.08, 29.64], [4.42, 15.97, 29.9], [2.15, 17.42, 29.61], [2.17, 19.95, 29.06], [2.18, 0.37, 29.69], [2.21, 15.19, 28.79], [0.02, 1.75, 38.9], [0.02, 4.62, 38.81], [0.02, 7.39, 39.16], [0.02, 10.1, 38.85], [2.24, 11.45, 38.34], [2.24, 3.18, 38.66], [2.24, 5.9, 38.36], [2.24, 8.87, 38.36], [0.02, 5.95, 36.77], [0.02, 8.73, 36.7], [0.02, 11.51, 36.69], [0.02, 3.23, 36.72], [2.24, 4.53, 36.12], [2.24, 7.34, 36.1], [2.24, 10.04, 36.05], [2.24, 2.0, 36.06], [0.02, 10.0, 34.5], [0.02, 1.88, 34.48], [0.02, 4.61, 34.47], [0.03, 7.39, 34.49], [2.24, 8.7, 33.8], [2.24, 11.55, 33.77], [2.24, 3.23, 33.79], [2.24, 5.99, 33.76], [0.01, 3.15, 32.2], [0.01, 5.9, 32.2], [0.02, 8.74, 32.11], [0.02, 11.67, 32.19], [2.22, 1.91, 31.6], [2.23, 4.56, 31.15], [2.23, 7.18, 31.64], [2.23, 10.43, 31.39], [0.01, 7.01, 30.02], [0.01, 10.39, 30.03], [4.41, 1.79, 29.86], [0.01, 4.54, 29.59], [2.22, 6.0, 28.9], [2.23, 8.64, 29.5], [2.23, 11.27, 28.98], [2.2, 2.93, 28.84]], "largest_force_eV_per_A": 0.059}, "run_times": ["structure search with the learned potential PET-MAD and D3 (205 atoms): 395 s on 16 vCPUs (AMD EPYC).", "r²SCAN+rVV10 potentials and edges of a bulk crystal in our DFT code (5 atoms): 4 s on 16 vCPUs (AMD EPYC).", "HSE06 band edges of a bulk crystal in our DFT code (5 atoms): 7 s on 16 vCPUs (AMD EPYC).", "r²SCAN+rVV10 relaxation of a slab in our DFT code, 5 runs (80 to 205 atoms): 53 to 1,785 s each on 16 vCPUs (AMD EPYC).", "r²SCAN+rVV10 single point of a slab in our DFT code, 2 runs (205 atoms): 273 to 678 s each on 60 vCPUs (AMD EPYC, Intel Xeon).", "r²SCAN+rVV10 single point of a slab in our DFT code, 3 runs (80 to 125 atoms): 125 to 185 s each on 16 vCPUs (AMD EPYC)."]}